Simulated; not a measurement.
{"formula": "LaMnNiC2", "space_group": "I-4m2", "property": "magnetic ground state among collinear orders", "method": {"name": "r²SCAN", "program": "dft", "known_error": "On metals of V to Ni other than oxides and halides in our tests, it told rightly whether a magnet has a net moment or is an antiferromagnet in 82 of 96, made strong magnets' net moments 14% too large on average, and gave moments to 13 of 22 that have no magnetic order. Its competing phases and elements may have used any of our builds. Put on one zero, their energies agreed within 0.13 meV per atom in nine of ten, but about one magnetic run in fifty ended in another state."}, "caution": "Some of these results are doubtful; see the notes after them.", "structure": {"cell": {"a": 3.407, "c": 10.69}, "sites": [["La", "2a", 0, 0, 0], ["Mn", "2c", 0, 0.5, 0.25], ["Ni", "2d", 0, 0.5, 0.75], ["C", "4e", 0, 0, 0.3392]], "relaxed_in": "r²SCAN", "starting_structure": "a guess, made by putting other elements into a known structure and scaling its cell"}, "values": {"magnetic_order": "none", "kind_of_order_is_decided_in_this_method": true, "net_moment_μB_per_formula_unit": 0.0, "list_of_orders": [{"order": "spins opposed in half of the Mn–Mn pairs at 3.41 Å and half at 5.86 Å (0.4 μB on Mn)", "energy_meV_per_magnetic_atom": -0.3}, {"order": "no moments", "energy_meV_per_magnetic_atom": 0}, {"order": "spins opposed in none of the Mn–Mn pairs at 3.41 Å and all at 5.86 Å (0.4 μB on Mn)", "energy_meV_per_magnetic_atom": 0.8}]}, "ground_state": {"method": "r²SCAN", "program": "dft", "energy_above_hull_meV_per_atom": 178}, "notes_on_the_results": {"notes": ["By their coarse meshes of k-points, the list's energies can be several meV off.", "The crystal's relaxation moved far from the starting structure.", "This is the lowest state found from 14 collinear starts. The list's distances and energies, per Mn, are from rougher runs with fewer k-points, on the structure relaxed from parallel spins. With the two compared states relaxed and with the full k-points, this state lies 31 meV per Mn below the state whose large Mn spins are parallel."]}}